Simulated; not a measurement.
{"material": "a (111) superlattice of perovskite BaTiO₃ and BaZrO₃, with 2 and 2 planes of cations in turn, stress-free", "wanted": "its energy against competing phases", "series": ["a (111) superlattice of perovskite BaTiO₃ and another oxide, with 2 and 2 planes of cations in turn, stress-free: that oxide changes", "a (hkl) superlattice of perovskite BaTiO₃ and BaZrO₃, with 2 and 2 planes of cations in turn, stress-free: the layers' plane changes", "a (111) superlattice of perovskite BaTiO₃ and BaZrO₃, stress-free: the number of planes of each changes"], "method": "Plane-wave PAW DFT in VASP 6.6.1 (a patched build, r10 and r13), at 0 K and without spin, in a neutral periodic cell, Ba₈Ti₄Zr₄O₂₄. It has a cutoff of 600 eV, mostly the GW potentials, a correction for Pulay stress, and 8 k-points, moved a quarter of a step off Γ. The learned potential PET-MAD searched for distortions from 34 shaken starts, and PBEsol relaxed its lowest minimum. Each functional relaxed the atoms and the lattice itself, and went on downhill wherever a vibration at Γ was unstable, alone or with a strain, whose stiffness was taken from the learned potential. So only distortions with this cell's period were tried. Each other phase has its own search and relaxations, in a cell and on a k-mesh of its own. HSE06's energies are for the r²SCAN+rVV10 structures, as PBEsol's on a fine k-mesh plus the hybrid's change from it on a coarse one.", "definitions": "A formula unit is that of the undoped host, BaTiO₃, with its share of any added or missing atoms. Energies have no zero-point or thermal part, and no surfaces. A cell's framework is the bonds of the cations on Ti's sites, up to 1.3 times each one's mean length. The cell counts as its phase while it keeps most of the ideal framework's bonds, gains few others, and keeps roughly its shape, so it may be tilted, distorted, or rebuilt around a dopant. Coordinations are Hoppe's effective ones. Other compounds of these elements, which weren't tried, may lie lower.", "known_errors": ["These energies have no check against measurements for such oxides.", "No superlattice has a check against measurements.", "In four cases, finer k-meshes moved these energies by up to 1.5 meV per formula unit (6% of that difference), and HSE06's by up to 4 meV (1% of that one).", "The learned potential slightly favours polar forms. Of the first 135 cells that were searched again from another seed, two ended lower, by 1 and 4 meV per formula unit. "], "a_formula_unit_could_split_into": {"perovskite BaTiO₃": 0.5, "perovskite BaZrO₃": 0.5}, "its energy over the compounds into which it could split, in meV per formula unit": {"r²SCAN+rVV10": 33.6, "PBEsol": 34.3, "LDA": 30.2, "HSE06": 44.5, "methods_agree_on_the_sign": "yes"}, "each_phase_in_r²SCAN+rVV10": {"perovskite": {"space_group": "Cm", "a_b_c_A": [4.088, 4.088, 4.096], "volume_per_formula_unit_A3": 68.45, "mean_bond_A_and_coordination": {"Ba": [2.89, 11.9], "Ti": [1.985, 5.8], "Zr": [2.091, 6.0]}, "framework's_bonds": {"ideal": 48, "lost": 0, "new": 0}, "largest_shift_from_an_ideal_site_A": 0.1, "HSE06_gap_eV": 3.84}, "perovskite BaTiO₃": {"space_group": "R3m", "a_b_c_A": [4.005, 4.005, 4.007], "volume_per_formula_unit_A3": 64.27, "mean_bond_A_and_coordination": {"Ba": [2.829, 11.9], "Ti": [1.952, 5.1]}, "framework's_bonds": {"ideal": 24, "lost": 0, "new": 0}, "largest_shift_from_an_ideal_site_A": 0.19, "HSE06_gap_eV": 3.87}, "perovskite BaZrO₃": {"space_group": "I4/mcm", "a_b_c_A": [4.192, 4.197, 4.192], "volume_per_formula_unit_A3": 73.77, "mean_bond_A_and_coordination": {"Ba": [2.96, 11.9], "Zr": [2.098, 6.0]}, "framework's_bonds": {"ideal": 24, "lost": 0, "new": 0}, "largest_shift_from_an_ideal_site_A": 0.1, "HSE06_gap_eV": 4.75}}, "run_times": ["a search with the learned potential PET-MAD, 3 runs (20 to 40 atoms): 70 to 180 s each on 16 vCPUs (AMD EPYC, Intel Xeon).", "PBEsol relaxation in VASP, 3 runs (40 atoms): 469 to 1,244 s each on 32 vCPUs (AMD EPYC, Intel Xeon).", "PBEsol forces on displaced atoms in VASP, 14 runs (40 atoms): 1,477 to 4,643 s each on 32 vCPUs (AMD EPYC, Intel Xeon).", "r²SCAN+rVV10 relaxation in VASP, 3 runs (40 atoms): 1,238 to 2,036 s each on 32 vCPUs (AMD EPYC).", "PBEsol permittivity and Born charges by perturbation theory in VASP, 2 runs (40 atoms): 2,591 to 3,499 s each on 32 vCPUs (AMD EPYC).", "r²SCAN+rVV10 forces on displaced atoms in VASP, 5 runs (40 atoms): 772 to 1,420 s each on 32 vCPUs (AMD EPYC, Intel Xeon).", "LDA relaxation in VASP (40 atoms): 1,151 s on 32 vCPUs (AMD EPYC).", "LDA forces on displaced atoms in VASP, 3 runs (40 atoms): 362 to 2,868 s each on 32 vCPUs (AMD EPYC).", "r²SCAN+rVV10 relaxation under constant forces in VASP, 4 runs (40 atoms): 811 to 1,966 s each on 32 vCPUs (AMD EPYC, Intel Xeon).", "r²SCAN+rVV10 levels on a fine mesh in VASP (40 atoms): 1,075 s on 32 vCPUs (AMD EPYC).", "PBEsol relaxation under constant forces in VASP, 3 runs (40 atoms): 411 to 1,301 s each on 32 vCPUs (AMD EPYC, Intel Xeon).", "PBEsol levels on a fine mesh in VASP, 2 runs (40 atoms): 563 to 837 s each on 32 vCPUs (AMD EPYC).", "LDA permittivity and Born charges by perturbation theory in VASP (40 atoms): 2,210 s on 32 vCPUs (AMD EPYC).", "LDA relaxation under constant forces in VASP (40 atoms): 817 s on 32 vCPUs (AMD EPYC).", "LDA levels on a fine mesh in VASP (40 atoms): 676 s on 32 vCPUs (AMD EPYC).", "HSE06 single point in VASP, 3 runs (20 to 40 atoms): 317 to 1,535 s each on 32 vCPUs (AMD EPYC).", "dielectric-dependent hybrid single point in VASP (40 atoms): 1,183 s on 32 vCPUs (AMD EPYC).", "PBEsol relaxation in VASP, 8 runs (20 atoms): 161 to 1,376 s each on 16 vCPUs (AMD EPYC, Intel Xeon).", "PBEsol forces on displaced atoms in VASP, 3 runs (20 atoms): 767 to 1,087 s each on 16 vCPUs (AMD EPYC).", "r²SCAN+rVV10 relaxation in VASP, 3 runs (20 atoms): 628 to 1,271 s each on 16 vCPUs (AMD EPYC, Intel Xeon).", "PBEsol permittivity and Born charges by perturbation theory in VASP, 2 runs (20 atoms): 784 to 1,120 s each on 16 vCPUs (AMD EPYC, Intel Xeon).", "r²SCAN+rVV10 forces on displaced atoms in VASP, 4 runs (20 atoms): 716 to 1,099 s each on 16 vCPUs (AMD EPYC).", "LDA relaxation in VASP, 2 runs (20 atoms): 174 to 296 s each on 16 vCPUs (AMD EPYC, Intel Xeon).", "LDA forces on displaced atoms in VASP, 2 runs (20 atoms): 508 to 547 s each on 16 vCPUs (AMD EPYC).", "PBEsol levels on a fine mesh in VASP, 2 runs (20 atoms): 147 to 291 s each on 16 vCPUs (AMD EPYC, Intel Xeon)."]}